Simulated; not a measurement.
{"film": "amorphous InGaZnO₄ of low density (4.75 g/cm³)", "defect": "two H in an oxygen vacancy", "series": "Pairs of H in oxygen vacancies in amorphous InGaZnO₄ of low density (4.75 g/cm³), from site to site", "method": "Plane-wave PAW DFT in our DFT code, at the one k-point (¼, ¼, ¼) and at the film's own fixed lattice. r²SCAN found the structures, with the middle of a smooth cutoff at 330 eV in the searches and then at 540 eV. HSE06, DD-PBE0 and HISS are single points at those structures, at 510 eV. DD-PBE0 has 1/ε∞ = 0.337 of exact exchange, by the film's calculated ε∞, and HISS is a double range-separated hybrid. An even number of electrons was relaxed without spin, and then tested for a lower magnetic state in r²SCAN, but in the hybrids only at saddles with a narrow gap. \"HSE06, relaxed\" is no single point, but has each structure converged again in HSE06. At each charge DFT relaxed starting structures about the site, and for a full shell that stayed there a learned potential proposed more. The lowest form at the site was taken, which needn't be the lowest in the cell. Where hops were searched, it then settled, step by step, into any lower minimum that it reaches with its electrons kept, either over less than 0.2 eV or, if that minimum is no hop away, by a way no higher than its lowest hop. Values are for the settled form unless they say otherwise. At charge 0 only forms with both H on metals were searched, and others may lie lower. At +2, which was searched less widely, the pair is H₂, or one H on metal with a hydroxyl near it. A hop moves an O or H by over 1.5 Å to another site, or changes what an H is bonded to. It keeps any trapped electrons at every minimum and saddle on its way, and in r²SCAN has a barrier back of at least 0.15 eV. Its barrier is r²SCAN's highest saddle over the start, with no zero-point energy or correction for images. Where it has several, those within 0.1 eV of that one were tested too, and some lower ones, as where its prefactor is large. Its rate adds the waiting time over any of them that lengthens the wait by a quarter or more in some method. An untested one may still be the slowest. A rate is along that one way, and counts no time in any minimum but the start. A hop's end may fall further. A single hop may be undone, so these aren't the activation energies of diffusion. Climbing-image nudged elastic bands (NEBs) ran towards the likeliest neighbouring minima. A saddle was sought at each hump, and any that converged was relaxed down both sides, until saddles, or NEBs with no hump, joined the two ends, or a few rounds had run. The lowest hops found are given, with each sort of end in turn. Rates are from harmonic transition-state theory with quantum modes and no thermal expansion, times Skodje and Truhlar's tunnelling factor for a parabolic barrier. A prefactor is one saddle's rate divided by exp(−barrier/kT), so it includes the zero-point energy, which the barrier leaves out. Every method's rate has r²SCAN's prefactor, in which any other mode within 15 cm⁻¹ of zero counts as 15. The modes are the whole cell's, at the lower cutoff. Structures and charges are r²SCAN's. In, Ga and Zn count as bonded to O within 2.65, 2.35 and 2.5 Å, and to H within 2.45, 2.2 and 2.25. A bond to O is broken or made if it passes that by 0.15 Å on both sides. Coordinates are in Å from the O, the vacant site, the H or the middle of two H.", "film's_making": "The film is modelled by 8 cubic, periodic and stoichiometric cells of 168 atoms, with no surface and no hydrogen of their own. A learned potential cooled each from a melt, at 10 K/ps from 1,900 to 700 K, in a swollen box that it then released, which left it less dense, with wider voids. r²SCAN relaxed the cells to zero pressure, though a cube keeps a shear stress of about 1 GPa, and aged them: it put a vacancy (neutral, and +2) or a proton at each O, or a hydride beside each metal atom, relaxed, undid that and relaxed again, and kept any form that was over 0.04 eV lower with no O–O or metal–metal bond. A wider search can still find lower ones. A sputtered or ALD film isn't made so, and its structure may differ.", "known_errors": "At 34 sites r²SCAN's search was repeated with twice the effort and another seed. Of their 50 lowest barriers, 37 stayed within 0.05 eV. The rest moved by a median of 24%, and three several-fold, mostly as the defect began in another form. At the full cutoff and with opposite finite differences, 12 hops' r²SCAN prefactors moved by 0.08 of a decade (root mean square; 20%), but the harmonic approximation itself wasn't tested. Converged again in cells eight times as large, in r²SCAN at the lower cutoff, 61 barriers moved by 0.10 eV (root mean square; 12% of their mean), and most where the defect rearranges the film widely. Nine more had saddles whose filled level lay over r²SCAN's conduction edge or within 0.3 eV of it, and at least four of those ionised. Even with their electrons kept at the defect, the nine fell by 25% on average (17% in HSE06 at those structures), and two by over 75%. At the same structures, 31 r²SCAN barriers differed in VASP by 0.05 eV (root mean square; 6%). Against the RPA at the same structures, 36 barriers of defects with H were on average 12% lower in r²SCAN, and 7 to 8% in HSE06 and DD-PBE0, while HISS's scattered by 12%. For 24 of bare vacancies, the root mean square difference was 5% in HSE06 and DD-PBE0, 10% in r²SCAN and 14% in HISS.", "lab_check": "We found no measured barrier or rate that is known to be this defect's, so these values are unchecked. Models of films' anneals and transistors' drift that were built on like calculations have missed their tests against measurements.", "cell": {"atoms": "In24 Ga24 Zn24 O96", "side_Å": 13.71, "film's_density_g/cm³": 4.75}, "site": "cell 4, site 97 (In2Zn), an O that was chosen at random, apart from its cell's others", "charges": [{"charge": "0", "start": {"vacant_O_site_in_the_perfect_film": {"its_metals_(and_how_many_O_each_has)": "Zn at 2.06 Å (4 O), In at 2.07 Å (4 O), In at 2.09 Å (5 O)", "Bader_charge_e": -1.24, "electron's_potential_energy_over_the_mean_at_O_eV": 0.13}, "hydrogen_is": "two H on metals", "hydrogen": [{"nearest_O_Å": 3.062, "its_metals": "In at 1.71 Å (3 O)", "other_H_Å": 2.633, "Bader_charge_e": -0.3}, {"nearest_O_Å": 2.582, "its_metals": "Zn at 1.78 Å (4 O), In at 1.84 Å (4 O)", "other_H_Å": 2.633, "Bader_charge_e": -0.44}]}, "search": "31 relaxations at neighbouring places, 16 NEBs and 18 saddles", "hops": [{"hop": "H moves among the metals", "saddles_on_the_way": 2, "H_moves_Å": [0.7, 3.03], "film's_change": {"furthest_move": "O by 1.85 Å", "move_over_0.5_Å": "2 O, 1 In and 1 Zn", "bonds_broken": "2 In–O and 1 Zn–O", "bonds_made": "1 In–O and 1 Zn–O"}, "saddle": {"its_unstable_mode_moves_most": "H", "hydrogen": [{"nearest_O_Å": 2.998, "its_metals": "In at 1.74 Å (3 O)", "other_H_Å": 2.778, "Bader_charge_e": -0.35}, {"nearest_O_Å": 2.488, "its_metals": "In at 1.79 Å (4 O)", "other_H_Å": 2.778, "Bader_charge_e": -0.39}], "atoms_within_3.5_Å_of_the_moving_H_xyz": "H 0.00 0.00 0.00; In -0.75 -1.43 -0.77; Zn -1.13 0.30 2.14; O -1.43 -1.45 1.42; O -0.90 0.03 -2.36; In -1.92 1.35 -1.10; O 0.79 0.48 2.46; Zn 2.18 -0.58 1.47; O 2.59 0.77 0.11; H 0.28 2.69 -0.63; O -2.72 1.37 0.98; In 1.91 2.80 -0.03; Ga 3.09 0.00 -1.48; O 1.75 -2.68 1.30; Zn -0.08 -2.84 1.97; O 0.37 -3.16 -1.42", "imaginary_wavenumber_cm⁻¹": 304}, "end": {"hydrogen_is": "two H on metals", "hydrogen": [{"nearest_O_Å": 2.997, "its_metals": "In at 1.73 Å (3 O)", "other_H_Å": 4.131, "Bader_charge_e": -0.34}, {"nearest_O_Å": 2.642, "its_metals": "Zn at 1.80 Å (3 O), In at 1.82 Å (4 O)", "other_H_Å": 4.131, "Bader_charge_e": -0.43}]}, "end_over_the_start_eV": {"r²SCAN": 0.41, "HSE06": 0.33, "DD-PBE0": 0.44, "HISS": 0.49, "HSE06, relaxed": 0.33}, "barrier_eV": {"r²SCAN": 0.89, "HSE06": 0.84, "DD-PBE0": 0.9, "HISS": 0.95, "HSE06, relaxed": 0.83}, "barrier's_range_across_methods": {"eV": 0.12, "percent_of_their_mean": 14}, "repeats": [{"method": "r²SCAN in VASP 6.6.1, with its usual PAW potentials (In_d, Ga_d, Zn, O and H), at 600 eV and at the same k-point and structures. Where a filled level lies within 0.5 eV of the conduction edge, the lower of a singlet and a triplet is taken. A charged cell's PBEsol start warns of BRMIX, as it begins from neutral atoms.", "barrier_eV": 0.91}], "zero-point_change_eV": -0.05, "rates": {"100 °C": {"prefactor_THz": 75.0, "log10_of_the_rate_per_second": {"r²SCAN": 1.9, "HSE06": 2.5, "DD-PBE0": 1.7, "HISS": 1.0, "HSE06, relaxed": 2.6}, "range_in_decades": 1.6, "H's_rate_over_D's": 1.7}, "250 °C": {"prefactor_THz": 61.0, "log10_of_the_rate_per_second": {"r²SCAN": 5.2, "HSE06": 5.7, "DD-PBE0": 5.1, "HISS": 4.6, "HSE06, relaxed": 5.8}, "range_in_decades": 1.2, "H's_rate_over_D's": 1.5}, "400 °C": {"prefactor_THz": 56.0, "log10_of_the_rate_per_second": {"r²SCAN": 7.1, "HSE06": 7.4, "DD-PBE0": 7.0, "HISS": 6.6, "HSE06, relaxed": 7.5}, "range_in_decades": 0.9, "H's_rate_over_D's": 1.4}}}, {"hop": "from two H on metals to H₂", "saddles_on_the_way": 1, "H_moves_Å": [4.53, 4.22], "film's_change": {"furthest_move": "In by 1.12 Å", "move_over_0.5_Å": "1 In and 1 O", "bonds_broken": "1 In–O", "bonds_made": "1 In–O"}, "saddle": {"its_unstable_mode_moves_most": "H", "hydrogen": [{"nearest_O_Å": 3.081, "its_metals": "In at 2.21 Å (3 O)", "other_H_Å": 0.805, "Bader_charge_e": 0.06}, {"nearest_O_Å": 2.292, "its_metals": "In at 2.13 Å (4 O)", "other_H_Å": 0.805, "Bader_charge_e": -0.17}], "atoms_within_3.5_Å_of_the_moving_H_xyz": "H 0.00 0.00 0.00; H 0.67 0.26 -0.36; In -1.19 -0.91 -1.51; O -2.03 -0.92 0.56; Zn -0.29 -1.83 1.74; Zn 2.04 0.22 2.12; In 2.78 0.82 -0.73; O 1.64 -1.65 1.92; O -1.46 0.75 -2.53; O 0.33 -2.16 -2.26; Ga -2.50 -0.07 2.18; O -1.04 -0.74 3.17", "imaginary_wavenumber_cm⁻¹": 298}, "end": {"hydrogen_is": "H₂", "hydrogen": [{"nearest_O_Å": 2.796, "other_H_Å": 0.746, "Bader_charge_e": 0.0}, {"nearest_O_Å": 2.44, "other_H_Å": 0.746, "Bader_charge_e": -0.01}], "trapped_electrons": {"in_a_bond_whose_level_is_mixed_with_r²SCAN's_highest_valence_state,_or_lies_under_it": "In with 3 O (and gains 0.63 e), In with 3 O (and gains 0.52 e)", "closest_of_those_metals": "In–In at 2.89 Å, against 3.76 in the perfect film"}}, "end_over_the_start_eV": {"r²SCAN": -0.23, "HSE06": -0.14, "DD-PBE0": 0.06, "HISS": 0.17, "HSE06, relaxed": -0.14}, "barrier_eV": {"r²SCAN": 1.13, "HSE06": 1.25, "DD-PBE0": 1.41, "HISS": 1.5, "HSE06, relaxed": 1.23}, "barrier's_range_across_methods": {"eV": 0.38, "percent_of_their_mean": 29}, "zero-point_change_eV": -0.02, "rates": {"100 °C": {"prefactor_THz": 95.0, "log10_of_the_rate_per_second": {"HSE06": -2.8, "DD-PBE0": -5.0, "HISS": -6.3, "HSE06, relaxed": -2.7}, "range_in_decades": 3.7, "H's_rate_over_D's": 1.0}, "250 °C": {"prefactor_THz": 110.0, "log10_of_the_rate_per_second": {"HSE06": 2.1, "DD-PBE0": 0.5, "HISS": -0.4, "HSE06, relaxed": 2.2}, "range_in_decades": 2.6, "H's_rate_over_D's": 1.1}, "400 °C": {"prefactor_THz": 130.0, "log10_of_the_rate_per_second": {"HSE06": 4.8, "DD-PBE0": 3.6, "HISS": 2.9, "HSE06, relaxed": 4.9}, "range_in_decades": 2.0, "H's_rate_over_D's": 1.1}}, "notes": ["At the saddle, in r²SCAN, the highest filled level lies over the conduction edge or within 0.3 eV of it, so in a larger cell the band may take its electrons."]}, {"hop": "from two H on metals to one H on metal and a hydroxyl", "saddles_on_the_way": 2, "H_moves_Å": [0.63, 1.85], "film's_change": {"furthest_move": "O by 1.80 Å", "move_over_0.5_Å": "4 O, 2 Zn, 1 Ga and 1 In", "bonds_broken": "1 In–O, 1 Ga–O and 2 Zn–O", "bonds_made": "1 In–O, 1 Ga–O and 2 Zn–O"}, "saddle": {"its_unstable_mode_moves_most": "H", "hydrogen": [{"nearest_O_Å": 3.112, "its_metals": "In at 1.70 Å (3 O)", "other_H_Å": 2.983, "Bader_charge_e": -0.29}, {"nearest_O_Å": 1.399, "next_O_Å": 2.96, "between_those_O_Å": 3.55, "nearest_O's_metals": "Ga at 1.84 Å (4 O), Zn at 1.99 Å (4 O), In at 2.38 Å (4 O)", "its_metals": "In at 1.87 Å (4 O), Zn at 2.16 Å (4 O)", "other_H_Å": 2.983, "Bader_charge_e": -0.01}], "atoms_within_3.5_Å_of_the_moving_H_xyz": "H 0.00 0.00 0.00; O -1.24 -0.17 0.63; In -0.68 -0.56 -1.65; Zn -0.05 -1.40 1.65; O 1.90 -1.26 1.89; H 1.78 1.51 -1.86; Ga -2.16 0.40 2.11; Zn 2.15 0.63 2.09; O -1.23 1.05 -2.71; O -0.24 -3.12 0.76; In 3.03 1.18 -0.76; O -0.90 -0.49 3.29; O 0.44 -2.00 -2.83", "imaginary_wavenumber_cm⁻¹": 1409}, "end": {"hydrogen_is": "one H on metal and a hydroxyl", "hydrogen": [{"nearest_O_Å": 2.865, "its_metals": "In at 1.71 Å (3 O)", "other_H_Å": 2.622, "Bader_charge_e": -0.31}, {"nearest_O_Å": 0.969, "next_O_Å": 2.81, "between_those_O_Å": 2.98, "nearest_O's_metals": "Ga at 1.93 Å (4 O), Zn at 2.11 Å (4 O)", "other_H_Å": 2.622, "Bader_charge_e": 0.58}], "trapped_electrons": {"in_a_bond_whose_level_is_mixed_with_r²SCAN's_highest_valence_state,_or_lies_under_it": "In with 4 O (and gains 0.60 e), In with 3 O (and gains 0.59 e)", "closest_of_those_metals": "In–In at 2.74 Å, against 3.25 in the perfect film"}}, "end_over_the_start_eV": {"r²SCAN": -0.21, "HSE06": -0.23, "DD-PBE0": -0.11, "HISS": -0.04}, "barrier_eV": {"r²SCAN": 1.93, "HSE06": 2.05, "DD-PBE0": 2.24, "HISS": 2.39, "HSE06, relaxed": 2.04}, "barrier's_range_across_methods": {"eV": 0.46, "percent_of_their_mean": 22}, "zero-point_change_eV": -0.12, "rates": {"100 °C": {"prefactor_THz": 10000.0, "log10_of_the_rate_per_second": {"HSE06": -11.7, "DD-PBE0": -14.2, "HISS": -16.3, "HSE06, relaxed": -11.6}, "range_in_decades": 4.7, "H's_rate_over_D's": 6.4}, "250 °C": {"prefactor_THz": 1800.0, "log10_of_the_rate_per_second": {"HSE06": -4.5, "DD-PBE0": -6.3, "HISS": -7.8, "HSE06, relaxed": -4.4}, "range_in_decades": 3.4, "H's_rate_over_D's": 2.5}, "400 °C": {"prefactor_THz": 1000.0, "log10_of_the_rate_per_second": {"HSE06": -0.3, "DD-PBE0": -1.8, "HISS": -2.9, "HSE06, relaxed": -0.3}, "range_in_decades": 2.6, "H's_rate_over_D's": 2.0}}, "notes": ["At the saddle, in r²SCAN, the highest filled level lies over the conduction edge or within 0.3 eV of it, so in a larger cell the band may take its electrons.", "At the end, relaxing in HSE06 led to another structure, with a move of 0.8 Å, so that has no value.", "Its prefactor is unusually large, as the modes are much softer at the saddle. The harmonic rate may be too high, or another of its saddles may limit it."]}]}], "note_on_the_runs": "A run of rough relaxations has up to four, with the time of all and the steps of the longest.", "run_times": ["rough r²SCAN relaxations of a search, in our DFT code, 8 runs (169 atoms): 525 to 1,159 s each on 8 vCPUs (AMD EPYC).", "rough r²SCAN bands, with their saddles and descents, in our DFT code, 16 runs (169 atoms): 184 to 2,930 s each on 8 vCPUs (AMD EPYC, Intel Xeon).", "r²SCAN saddle search and single point, in our DFT code, 3 runs (169 atoms): 419 to 702 s each on 8 vCPUs (AMD EPYC).", "single points in HSE06, DD-PBE0, HISS, with the search for lower states, in our DFT code, 6 runs (169 atoms): 40 to 126 s each on one H200.", "HSE06 saddle search and single point, in our DFT code, 3 runs (169 atoms): 35 to 42 s each on one H200.", "r²SCAN relaxation and single point, in our DFT code, 3 runs (169 atoms): 224 to 302 s each on 8 vCPUs (AMD EPYC).", "HSE06 relaxation and single point, in our DFT code, 3 runs (169 atoms): 25 to 40 s each on one H200.", "the whole cell's rough r²SCAN force constants, by finite differences, in our DFT code, 4 runs (169 atoms): 166 to 276 s each on one H200."]}